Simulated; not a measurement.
{"subject": "Segregation of Cu to the Σ5 (001) twist boundary of Al (fcc)", "series": ["Guests at the Σ5 (001) twist boundary of Al (fcc), in which the guest changes", "Cu at the grain boundaries of Al (fcc), in which the boundary changes", "Cu at the Σ5 (001) twist boundary of fcc metals, in which the host changes"], "method": "Plane-wave PAW r²SCAN, at a cutoff of 450 eV, with no spin–orbit coupling, zero-point energy or entropy. The periodic cell has 150 sites and one guest for every 0.80 nm² of the boundary, 8.9 Å from its images. Its size is fixed, and its second boundary, whose atoms are held, is 16.3 Å away. The learned potential PET-MAD proposed forms at the boundary from 35 starts. r²SCAN relaxed 11 of those forms, mostly the likeliest to be lowest. The perfect crystal, in a cell of 256 sites, was searched likewise. The starts had the guest both on sites and in holes, and an atom that it replaces goes to the perfect crystal. The boundary has more symmetry than the whole cell, so some of the forms that were relaxed may be near copies. Only the lowest of any that match is listed. A guest beside a vacancy wasn't tried, and a large one may lie lower there. Relaxations ran to 0.015 eV/Å, looser than the program's default, on 5 k-points with a Gaussian smearing of 0.25 eV. Each energy is a single point on 24 k-points, at a smearing of 0.15 eV, with a search for lower electronic states, extrapolated to no smearing. In those the program solves a few k-points and interpolates to the rest, which isn't its default, and the search's trials take a coarser mesh. The other cells' meshes are about as dense. The other methods are such single points on r²SCAN's lowest structures, scaled to their own volume of Al: PBEsol (360 eV, lengths × 1.0048) and RPBE (360 eV, lengths × 1.0177). Neighbours are an element's atoms up to 1.25 times as far as its nearest. A Bader charge is left out where the program warned that the basins are ill-defined. A segregation energy is a form's energy less that of the guest's lowest form in the perfect crystal, so a negative one means that the boundary binds it. Whether the guest would dissolve or precipitate isn't tested.", "known_errors": "In our tests on 14 cases in metals, twice the area moved the lowest segregation energy by 0.04 eV on average (6% of the mean size, and at most 0.20 eV), and the change in the work of separation by 0.05 eV on average (5% of the mean size, and at most 0.39 eV). Harder searches on other potentials found a form over 0.05 eV lower, in the bulk or at the boundary, in none of 40 random cases, and on the faces in 1 of 40.", "lab_check": "This sort missed its lab check, of segregation energies in metals. Differences between guests' enthalpies in one metal were off by 0.43 eV, or 139% of their measured size. The median of three of our higher-energy boundaries stood for a polycrystal. Ours is the lowest site's energy at 0 K, while a measurement is made hot, and averages over many sites.", "clean_boundary": {"method": "r²SCAN", "crystal": "fcc", "sigma": 5, "disorientation_deg": 36.87, "energy_J_m2": 0.483, "excess_volume_A": 0.28, "work_of_separation_J_m2": 1.65, "roomiest_hole_radius_A": 2.11, "roomiest_hole_radius_in_the_bulk_A": 2.0, "repeat_in_coincidence_cells": 1, "found_by": "A search of 1,815 trials on interatomic potentials, ranked by the learned PET-MAD, varied the grains' slide, the boundary's number of atoms and its repeat, at the crystal's composition. r²SCAN relaxed the lowest candidates, and this is the lowest of those that ended soundly, or the simplest that ties with it."}, "in_the_perfect_crystal": [{"form": "in place of Al", "r²SCAN": {"site_without_the_guest": {"neighbours": "12 Al at a mean 2.82 Å", "Voronoi_volume_A3": 15.9}, "guest_to_neighbours_A": {"Al": [2.78, 2.78, 2.78, 2.78, 2.78, 2.78, 2.78, 2.78, 2.78, 2.78, 2.78, 2.78]}, "guest_Voronoi_volume_A3": 15.2, "largest_move_of_the_host_A": 0.04, "guest_Bader_charge_e": -0.78}}, {"form": "interstitial", "r²SCAN": {"nearest_site_of_the_clean_cell_A": 1.99, "guest_to_neighbours_A": {"Al": [2.3, 2.3, 2.3, 2.3, 2.3, 2.3]}, "guest_Voronoi_volume_A3": 12.1, "largest_move_of_the_host_A": 0.31, "guest_Bader_charge_e": -3.14, "above_the_lowest_eV": 1.73}}], "at_the_boundary": [{"form": "in place of Al, 1.2 Å from the plane", "r²SCAN": {"site_without_the_guest": {"neighbours": "10 Al at a mean 2.79 Å", "Voronoi_volume_A3": 16.9}, "guest_off_that_site_A": 0.32, "guest_to_neighbours_A": {"Al": [2.53, 2.58, 2.59, 2.59, 2.61, 2.62, 2.66, 2.68, 2.71]}, "guest_Voronoi_volume_A3": 14.5, "largest_move_of_the_host_A": 0.3, "segregation_energy_eV": -0.28}}, {"form": "in place of Al, 3.2 Å from the plane (the tightest site)", "r²SCAN": {"site_without_the_guest": {"neighbours": "12 Al at a mean 2.81 Å", "Voronoi_volume_A3": 15.7}, "guest_to_neighbours_A": {"Al": [2.7, 2.7, 2.71, 2.71, 2.76, 2.77, 2.78, 2.78, 2.81, 2.82, 2.82, 2.82]}, "guest_Voronoi_volume_A3": 14.9, "largest_move_of_the_host_A": 0.06, "segregation_energy_eV": -0.02}}, {"form": "in place of Al, 0.9 Å from the plane (the roomiest site)", "r²SCAN": {"site_without_the_guest": {"neighbours": "12 Al at a mean 2.92 Å", "Voronoi_volume_A3": 17.9}, "guest_to_neighbours_A": {"Al": [2.74, 2.75, 2.77, 2.78, 2.82, 2.83, 2.86, 2.87, 3.03, 3.04, 3.06, 3.08]}, "guest_Voronoi_volume_A3": 17.3, "largest_move_of_the_host_A": 0.07, "segregation_energy_eV": 0.36}}], "lowest_form": {"segregation_energy_eV": {"r²SCAN": -0.28, "PBEsol": -0.29, "RPBE": -0.22}, "agreement": "The methods agree on the sign. In r²SCAN, PBEsol and RPBE the boundary binds the guest. They span 0.07 eV, or 24% of the largest."}, "cohesion": {"method": "The cell is parted at the weakest cut that was found for the clean boundary (others may be as weak) by 13 Å of vacuum, with a dipole correction, and relaxed. The change in the work of separation is the guest's energy on the faces less that in its lowest form at the boundary (Rice and Wang's measure), so a positive one strengthens it and a negative one embrittles it. This is ideal brittle parting, with no plasticity, and it matters only as far as the guest gathers there. r²SCAN relaxed 3 of the potential's forms on the faces.", "lab_check": "This sort passed its lab check, of the sign of a guest's effect on cohesion in metals. Most of those measurements are loose, and the size of the change is unchecked.", "with_the_guest_in_its_lowest_form_on_or_just_under_either_face": {"form": "in place of Al, 2.1 Å beneath the outermost plane of a face", "r²SCAN": {"site_without_the_guest": {"neighbours": "12 Al at a mean 2.82 Å", "Voronoi_volume_A3": 15.9}, "guest_to_neighbours_A": {"Al": [2.71, 2.71, 2.71, 2.71, 2.78, 2.78, 2.79, 2.79, 2.85, 2.85, 2.86, 2.86]}, "guest_Voronoi_volume_A3": 15.2, "largest_move_of_the_host_A": 0.06, "change_in_work_function_eV": 0.04, "segregation_energy_eV": 0.02}, "change_in_work_of_separation_eV_per_guest": {"r²SCAN": 0.31, "PBEsol": 0.28, "RPBE": 0.21}, "at_this_coverage": {"r²SCAN": {"J_m2": 0.06, "percent_of_the_clean_work": 3.8}}, "agreement": "The methods agree on the sign. In r²SCAN, PBEsol and RPBE it raises the work of separation of the boundary. They span 0.10 eV, or 32% of the largest."}, "with_the_guest_left_where_that_cut_finds_it": {"form": "in place of Al, 0.4 Å beneath the outermost plane of a face, though open to the vacuum", "r²SCAN": {"site_without_the_guest": {"neighbours": "8 Al at a mean 2.83 Å"}, "guest_off_that_site_A": 0.41, "guest_to_neighbours_A": {"Al": [2.54, 2.54, 2.54, 2.54, 2.73, 2.73, 2.73, 2.73]}, "largest_move_of_the_host_A": 0.16, "change_in_work_function_eV": 0.03, "segregation_energy_eV": 0.06}, "change_in_work_of_separation_eV_per_guest": {"r²SCAN": 0.34, "PBEsol": 0.32, "RPBE": 0.25}, "at_this_coverage": {"r²SCAN": {"J_m2": 0.07, "percent_of_the_clean_work": 4.1}}, "agreement": "The methods agree on the sign. In r²SCAN, PBEsol and RPBE it raises the work of this parting, which isn't the easiest. They span 0.09 eV, or 26% of the largest."}}, "structure": {"about": "The lowest form at the boundary, relaxed in r²SCAN, in Å, from the guest outwards. The boundary is normal to z.", "cell": [[6.316, 6.316, 0.0], [-6.316, 6.316, 0.0], [0.575, -1.768, 30.527]], "atoms": "Cu 0.00 0.00 0.00; Al 0.47 -0.34 2.47; Al 1.88 -0.66 -1.64; Al -0.63 -1.89 -1.65; Al 0.63 1.90 -1.65; Al -2.31 -1.16 0.39; Al -1.90 0.62 -1.70; Al 2.38 1.14 0.37; Al -1.21 2.37 0.29; Al 1.17 -2.39 0.54; Al -2.07 0.87 2.48; Al -0.02 0.02 -3.67; Al 1.73 2.17 2.71; Al -0.79 -2.87 2.64; Al -3.81 1.26 0.32; Al -1.35 -3.82 0.27; Al 3.86 -1.29 0.32; Al 1.26 3.88 0.56; Al 2.92 -1.68 2.71; Al -0.81 3.46 2.63; Al 2.49 1.28 -3.64; Al 1.24 -2.51 -3.64; Al -2.55 -1.26 -3.63; Al -1.29 2.54 -3.63; Al -3.34 -1.68 2.72; Al 0.62 -4.37 -1.62; Al 3.10 3.18 -1.56; Al 4.36 0.63 -1.68; Al -0.61 4.40 -1.62; Al -4.41 -0.64 -1.59; Al -3.18 3.16 -1.59; Al -0.18 1.49 4.56; Al -1.41 -1.00 4.58; Al 4.30 0.82 2.42; Al 2.36 0.24 4.58; Al 1.68 -4.18 2.68; Al 1.08 -2.28 4.64; Al 3.78 -1.27 -3.63; Al -1.31 -3.78 -3.62; Al 1.24 3.81 -3.63; Al -3.83 1.28 -3.62; Al 1.86 -0.60 -5.65; Al -0.67 -1.87 -5.64; Al -2.69 2.74 4.59; Al 0.59 1.93 -5.65; Al -1.94 0.66 -5.64; Al -3.92 0.24 4.62; Al -0.06 -6.25 0.25; Al 1.09 4.01 4.68; Al -5.79 -0.44 2.73; Al -2.67 -3.59 4.60; Al 0.48 -0.40 6.59; Al -0.18 -4.82 4.59; Al 4.88 -1.01 4.60; Al -2.04 0.85 6.60; Al 1.74 2.10 6.60; Al 4.38 0.66 -5.63; Al 0.59 -4.40 -5.63; Al 3.12 3.18 -5.64; Al -4.46 -0.60 -5.63; Al -0.67 4.45 -5.63; Al -3.20 3.18 -5.64; Al -0.79 -2.93 6.60; Al -0.02 6.34 -3.61; Al 3.00 -1.68 6.60; Al -0.80 3.38 6.60; Al -3.30 -1.68 6.60; Al -0.05 0.04 -7.63; Al 4.26 0.85 6.60; Al 1.73 -4.20 6.60; Al 1.21 -2.49 -7.63; Al 2.48 1.31 -7.63; Al -2.58 -1.22 -7.63; Al -1.31 2.57 -7.63; Al 3.74 -1.22 -7.63; Al -1.31 -3.75 -7.63; Al 1.21 3.83 -7.64; Al -3.84 1.31 -7.63; Al -0.15 1.47 8.60; Al -1.41 -1.05 8.61; Al -5.84 -0.40 6.61; Al 2.38 0.20 8.60; Al 1.11 -2.32 8.60; Al -2.68 2.74 8.61; Al -3.93 0.20 8.60; Al 1.11 4.00 8.60; Al -2.68 -3.58 8.61; Al 1.83 -0.57 -9.63; Al -0.71 -1.85 -9.64; Al 0.57 1.94 -9.64; Al -1.96 0.69 -9.63; Al -0.15 -4.85 8.60; Al -0.05 6.35 -7.63; Al 4.91 -1.06 8.61; Al 4.36 0.68 -9.64; Al 0.57 -4.37 -9.64; Al 3.10 3.22 -9.64; Al 0.50 -0.44 10.61; Al -0.70 4.47 -9.64; Al -4.49 -0.57 -9.64; Al -3.21 3.22 -9.64; Al -2.03 0.84 10.61; Al 1.75 2.09 10.61; Al -0.78 -2.97 10.61; Al -0.78 3.34 10.61; Al 3.01 -1.70 10.61; Al -3.31 -1.70 10.61; Al 4.29 0.83 10.61; Al 1.75 -4.23 10.60; Al -0.10 0.07 -11.65; Al 1.19 -2.46 -11.57; Al 2.48 1.33 -11.66; Al -2.60 -1.17 -11.65; Al -1.35 2.57 -11.65; Al -5.81 -0.44 10.61; Al 1.19 3.86 -11.57; Al 3.72 -1.17 -11.65; Al -1.35 -3.75 -11.65; Al -3.84 1.33 -11.66; Al -1.40 -1.08 12.54; Al -0.11 1.45 12.62; Al 2.39 0.21 12.62; Al 1.14 -2.37 12.62; Al -3.93 0.21 12.62; Al 1.14 3.95 12.62; Al -0.10 6.39 -11.65; Al -2.69 -3.62 12.62; Al 4.92 -1.08 12.54; Al -0.11 -4.87 12.62; Al 3.63 -3.62 12.62; Al 1.77 -0.57 -13.57; Al -0.70 -1.85 -13.56; Al 0.58 2.00 -13.56; Al -1.98 0.70 -13.87; Al 0.58 -4.32 -13.56; Al 3.06 3.28 -13.57; Al -0.70 4.46 -13.56; Al -4.55 -0.57 -13.57; Al -3.26 3.27 -13.57; Al 4.34 0.70 -13.87; Al 0.49 -0.50 14.54; Al -1.98 0.78 14.53; Al -0.80 -2.97 14.53; Al -0.80 3.35 14.53; Al 3.06 -1.69 14.52; Al -3.26 -1.69 14.52; Al 1.77 2.07 14.83; Al 4.33 0.78 14.53; Al 1.77 -4.24 14.83; Al 0.49 -6.82 14.54"}, "run_times": ["relaxations with the learned potential PET-MAD, which propose the guest's sites, 3 runs (150 to 256 atoms): 143 to 190 s each on 16 vCPUs (AMD EPYC).", "r²SCAN relaxation, 21 runs (150 to 257 atoms): 44 to 254 s each on 8 vCPUs (AMD EPYC).", "r²SCAN single point, with a search for lower electronic states, in the DFT code, 12 runs (150 to 257 atoms): 19 to 31 s each on one H200.", "PBEsol stresses of the perfect crystal, for its lattice, in the DFT code (1 atoms): 4 s on 16 vCPUs (AMD EPYC).", "PBEsol single point, with a search for lower electronic states, in the DFT code, 6 runs (150 to 256 atoms): 14 to 22 s each on one H200.", "RPBE stresses of the perfect crystal, for its lattice, in the DFT code (1 atoms): 4 s on 16 vCPUs (AMD EPYC).", "RPBE single point, with a search for lower electronic states, in the DFT code, 6 runs (150 to 256 atoms): 17 to 21 s each on one H200.", "r²SCAN single point, with a search for lower electronic states, in the DFT code, 2 runs (150 atoms): 137 to 502 s each on 16 vCPUs (AMD EPYC, Intel Xeon 6975P-C).", "r²SCAN single point, with a search for lower electronic states, in the DFT code (150 atoms): 20 s on one H100.", "PBEsol single point, with a search for lower electronic states, in the DFT code (150 atoms): 302 s on 16 vCPUs (AMD EPYC 9755).", "RPBE single point, with a search for lower electronic states, in the DFT code (150 atoms): 162 s on 16 vCPUs (AMD EPYC)."]}